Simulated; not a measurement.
{"property": "how strain changes a point defect's energies", "host": "α-quartz", "formula": "SiO2", "defect": "an interstitial H paired with an interstitial O", "symbol": "H_i–O_i", "method": "Plane-wave PAW DFT, in a supercell of 144 sites with one k-point away from Γ, Gaussian smearing of 0.01 eV and no symmetry, at 0 K and without vibrations, dispersion or spin–orbit coupling. Each charge starts from its own lowest site, structure and spin, which a search of many sites, rebonded shapes and random moves had found in r²SCAN and HSE06, without strain and with an older build. HSE06 relaxed the atoms to 0.005 eV/Å without strain, and to 0.01 at each strain of the series. DD-r²SCAN, r²SCAN and HSEsol each moved the atoms again, without strain. Each method has its own lattice and elastic constants, and its cutoff's middle is 510 eV in HSE06, 570 eV in DD-r²SCAN, 570 eV in r²SCAN and 570 eV in HSEsol. DD-r²SCAN is a dielectric-dependent global hybrid on r²SCAN, whose 41.7% of exact exchange is the inverse of r²SCAN's optical permittivity. G₀W₀ gives only the slope of the host's gap, on r²SCAN's orbitals and lattice and among 4×4×2 k-points, and warned that its gap or screening isn't converged. Each relaxed cell was searched for lower electronic states, with an open shell's net spin held. A strained one starts from the unstrained structure and magnetic order, so another form may come lower under strain. Dipoles come from the stress less the perfect supercell's, averaged over the defect's own symmetry. Charged formation energies have Kumagai and Oba's correction, with r²SCAN's static permittivity and its slope in the strain. Their dipoles take the band edge's own slope, in place of the program's estimated offset.", "known_error": "Against measurements, and as a share of their mean size, HSE06 missed the volumes of 12 dopants in Si, Ge, GaAs and diamond by 20% on average, the pressure shifts of 16 levels in Si, Ge, GaAs and InP by 19%, and the traceless dipoles of 6 defects in Si and diamond by 26%, with every clear sign right. Most of those levels' shifts are largely the band's own. No other host was checked, and so no oxide or nitride.", "definitions": "Strain and stress are positive in tension. The conventional cell's a lies along x and its b in the plane of x and y, and tensors are listed as xx, yy, zz, yz, xz and xy. The elastic dipole is minus the formation energy's slope in the strain, with the atoms' chemical potentials fixed. The relaxation volume is that energy's slope in the pressure, where 1 Å³ is 6.24 meV/GPa. It's the crystal's change of volume at a fixed number of sites. An atom's listed neighbours are only its nearest, and may leave out bonds that are over about a tenth longer. A charged defect's values depend on where its electrons go, and have the Fermi level tied to the valence band's top unless they name the conduction band. Where a strain splits either edge, dipoles and slopes take its mean, while the series takes the highest valence state and the lowest conduction one. Under biaxial strain the crystal is a film on the named plane with a free face, and under uniaxial stress a bar along the named direction with free sides, both by linear elasticity. Slopes are for the printed orientation under each equivalent plane or direction. The series takes at each sign the one that lowers the energy most, as if the defect could turn. Each charge is oriented and turned by itself, so the difference of two charges' printed slopes needn't be a level's. The values hold only for the printed form and its copies under the host's symmetry. Any form on an unlike site or along an unlike bond wasn't strained, though it can lie close in energy and have slopes of the other sign.", "notes": ["In this host relaxation volumes, and the slopes that follow from them, can depend on the supercell's size. In r²SCAN a larger supercell changed 5 of 14 tested states' relaxation volumes in this host by 12 to 26%.", "A charged state's volume from the pressure series' energies is rough in this host. A level that involves a strongly relaxed state can depend on the cell. ", "All the methods share a supercell and k-point that needn't have the host's symmetry. Where an unpaired electron has nearly equal orbitals to choose from, that can pick one or turn the dipole.", "DD-r²SCAN has no value for the charge 0, since an atom moved 0.60 Å from HSE06's structure."], "host_crystal": {"space_group": "P3_221", "a_b_c_Å": {"HSE06": [4.982, 4.982, 5.467], "DD-r²SCAN": [4.904, 4.904, 5.392], "r²SCAN": [4.919, 4.919, 5.416], "HSEsol": [4.932, 4.932, 5.418]}, "volume_per_atom_Å3": {"HSE06": 13.06, "DD-r²SCAN": 12.48, "r²SCAN": 12.61, "HSEsol": 12.68}, "bulk_modulus_GPa": {"HSE06": 32, "DD-r²SCAN": 36, "r²SCAN": 38, "HSEsol": 31}, "elastic_constants_in_HSE06_GPa": {"C11": 87, "C12": -3, "C13": 7, "C14": 20, "C24": -20, "C33": 94, "C44": 55, "C56": 20, "C66": 45}, "band_gap_eV": {"HSE06": 7.7, "DD-r²SCAN": 10.63, "r²SCAN": 6.61, "HSEsol": 7.73}, "gap_under_pressure_meV_per_GPa": {"HSE06": 105.0, "DD-r²SCAN": 129.0, "r²SCAN": 93.1, "HSEsol": 104.0, "G₀W₀": 77.2}, "dipole_to_add_per_unit_charge_for_the_conduction_band_in_HSE06_eV": [3.5, 3.5, 3.0, 0.0, 0.0, 0.0]}, "states": [{"charge": 1, "net_spin_μB": 0, "structure_in_HSE06": {"point_group_within_0.1_Å": "1", "in_words": "One H lies between the sites, with 1 O at 0.99 Å. One O lies between the sites, with 1 H at 0.99 Å and 1 O at 1.43 Å.", "nearest_atoms_Å": ["O 0.24 0.36 -0.27", "H -0.26 -0.38 0.15", "O 1.51 0.33 0.38"]}, "Bader_charges_and_volumes_in_HSE06": "H +0.65 e and 1.5 Å³; O -0.56 e and 12.3 Å³; the perfect host's O -1.68 e and 18.2 Å³; the perfect host's Si +3.35 e and 2.7 Å³", "elastic_dipole_eV": {"HSE06": [2.8, 1.2, 2.0, 0.4, 1.7, -0.3], "DD-r²SCAN": [3.0, 1.6, 2.4, 0.5, 2.0, -0.4], "r²SCAN": [3.3, 2.1, 3.1, 0.5, 1.9, -0.7], "HSEsol": [2.7, 1.3, 2.2, 0.5, 1.7, -0.4]}, "relaxation_volume_Å3": {"HSE06": 10.1, "DD-r²SCAN": 10.4, "r²SCAN": 11.9, "HSEsol": 10.7}, "relaxation_volume_with_the_Fermi_level_at_the_conduction_band_Å3": {"HSE06": 26.9, "DD-r²SCAN": 31.1, "r²SCAN": 26.8, "HSEsol": 27.3}, "slopes_of_the_formation_energy": {"meV_per_%_of_biaxial_strain": {"(0 0 1)": {"HSE06": -37, "DD-r²SCAN": -42, "r²SCAN": -48, "HSEsol": -37}}, "meV_per_%_of_strain_under_uniaxial_stress": {"[1 0 0]": {"HSE06": -24, "DD-r²SCAN": -25, "r²SCAN": -25, "HSEsol": -22}, "[1 1 0]": {"HSE06": -6, "DD-r²SCAN": -4, "r²SCAN": -5, "HSEsol": -3}, "[0 1 0]": {"HSE06": -23, "DD-r²SCAN": -25, "r²SCAN": -30, "HSEsol": -24}}}}, {"charge": 0, "net_spin_μB": 1, "structure_in_HSE06": {"point_group_within_0.04_Å": "1", "in_words": "One H lies between the sites, with 1 O at 0.97 Å. One O lies between the sites, with 1 H at 0.97 Å, 1 Si at 1.97 Å and 1 O at 2.08 Å. One O has 2 Si at 1.64 to 1.68 Å, and lies 0.42 Å from a site of O, which in the perfect crystal has 2 neighbours at a mean 1.61 Å. The host's other largest moves are O by 0.36 Å. The largest moments, in μB, are 0.67 on O and 0.24 on O.", "nearest_atoms_Å": ["H 0.83 -0.32 0.22", "O 0.41 0.53 0.44", "O -1.28 0.05 -0.66", "Si -2.02 -0.69 0.61", "Si -0.40 1.40 -1.13", "O 2.57 0.50 1.44"]}, "Bader_charges_and_volumes_in_HSE06": "H +0.62 e and 2.0 Å³; O -0.85 e and 13.1 Å³; O -1.50 e and 15.4 Å³", "elastic_dipole_eV": {"HSE06": [4.3, 5.8, 2.4, 0.1, 0.8, 0.0], "r²SCAN": [4.8, 6.1, 2.2, -0.1, 0.2, 0.1], "HSEsol": [4.0, 5.7, 2.0, 0.0, 0.3, 0.1]}, "relaxation_volume_Å3": {"HSE06": 21.5, "r²SCAN": 19.1, "HSEsol": 21.0}, "slopes_of_the_formation_energy": {"meV_per_%_of_biaxial_strain": {"(0 0 1)": {"HSE06": -98, "r²SCAN": -104, "HSEsol": -95}}, "meV_per_%_of_strain_under_uniaxial_stress": {"[1 0 0]": {"HSE06": -39, "r²SCAN": -36, "HSEsol": -33}, "[1 1 0]": {"HSE06": -48, "r²SCAN": -48, "HSEsol": -46}, "[0 1 0]": {"HSE06": -53, "r²SCAN": -46, "HSEsol": -47}}}}, {"charge": -1, "net_spin_μB": 0, "structure_in_HSE06": {"point_group_within_0.1_Å": "1", "in_words": "One H lies between the sites, with 1 O at 0.95 Å. One O has 1 Si at 1.56 Å and 1 Si at 1.75 Å, and lies 0.50 Å from a site of O, which in the perfect crystal has 2 neighbours at a mean 1.61 Å. One O lies between the sites, with 2 Si at 1.61 to 1.63 Å. A site of O, which in the perfect crystal has 2 neighbours at a mean 1.61 Å, is empty, with 1 Si at 1.31 Å and 1 Si at 1.69 Å from its middle. A site of O, which in the perfect crystal has 2 neighbours at a mean 1.61 Å, is empty, with 1 Si at 1.43 Å and 1 Si at 1.84 Å from its middle. In all, the count of empty sites is 2, and that of guests and atoms off their own sites 5. The host's other largest moves are O by 0.40 Å, O by 0.36 Å and Si by 0.32 Å.", "nearest_atoms_Å": ["O -2.22 1.13 -1.51", "H -0.23 1.98 -1.25", "O 1.23 -1.69 2.27", "O 0.05 1.21 -0.77", "O -0.02 -0.84 0.28", "Si 1.24 -0.49 1.16", "Si -1.13 0.02 -0.72", "Si -2.83 2.01 -2.65", "Si -0.07 -2.30 3.01", "O 0.54 -3.07 4.28", "O -3.77 1.12 -3.63"]}, "Bader_charges_and_volumes_in_HSE06": "H +0.58 e and 2.5 Å³; O -1.67 e and 16.6 Å³; O -1.67 e and 17.0 Å³", "elastic_dipole_eV": {"HSE06": [4.2, 3.3, 5.1, -2.1, -1.0, -2.8], "DD-r²SCAN": [5.1, 4.2, 5.8, -2.3, -0.7, -2.3], "r²SCAN": [5.7, 4.7, 5.9, -2.2, -0.3, -1.9], "HSEsol": [4.4, 3.7, 5.1, -2.2, -0.7, -2.4]}, "relaxation_volume_Å3": {"HSE06": 20.8, "DD-r²SCAN": 22.1, "r²SCAN": 22.6, "HSEsol": 22.5}, "relaxation_volume_with_the_Fermi_level_at_the_conduction_band_Å3": {"HSE06": 4.0, "DD-r²SCAN": 1.5, "r²SCAN": 7.6, "HSEsol": 5.9}, "slopes_of_the_formation_energy": {"meV_per_%_of_biaxial_strain": {"(0 0 1)": {"HSE06": -68, "DD-r²SCAN": -84, "r²SCAN": -90, "HSEsol": -75}}, "meV_per_%_of_strain_under_uniaxial_stress": {"[1 0 0]": {"HSE06": -45, "DD-r²SCAN": -50, "r²SCAN": -51, "HSEsol": -46}, "[1 1 0]": {"HSE06": -4, "DD-r²SCAN": -8, "r²SCAN": -12, "HSEsol": -6}, "[0 1 0]": {"HSE06": -48, "DD-r²SCAN": -49, "r²SCAN": -49, "HSEsol": -47}}}}], "levels": [{"transition": "(+1/0)", "above_the_valence_band_eV": {"HSE06": 2.23, "r²SCAN": 1.23, "HSEsol": 2.35}, "growth_of_its_distance_from_the_valence_band_meV_per_GPa": {"HSE06": 71, "r²SCAN": 45, "HSEsol": 65}, "growth_of_its_distance_from_the_conduction_band_meV_per_GPa": {"HSE06": 34, "r²SCAN": 48, "HSEsol": 39}}, {"transition": "(0/-1)", "above_the_valence_band_eV": {"HSE06": 2.77, "r²SCAN": 2.01, "HSEsol": 2.76}, "growth_of_its_distance_from_the_valence_band_meV_per_GPa": {"HSE06": -4, "r²SCAN": 21, "HSEsol": 10}, "growth_of_its_distance_from_the_conduction_band_meV_per_GPa": {"HSE06": 109, "r²SCAN": 72, "HSEsol": 94}}], "agreement_of_the_methods": "Each of the defect's volumes and slopes has 3 to 4 methods. Of the 20 that aren't close to zero, they differ on the sign of 1 (the shift of (0/-1) from the valence band), and their range is a median 15% of the largest size. They differ on the order of the charges' volumes.", "series_in_HSE06": {"hydrostatic_pressure": {"volume_change_%": [-1.5, 0.0, 1.5], "pressure_GPa": [0.52, 0.0, -0.45], "band_gap_eV": [7.754, 7.702, 7.649], "charge_+1": {"change_in_formation_energy_meV": [32, 0, -24], "the_same_at_the_conduction_band_meV": [84, 0, -77], "mean_distance_from_H_to_its_1_nearest_O_Å": [0.992, 0.991, 0.991], "mean_distance_from_O_to_its_1_nearest_H_Å": [0.992, 0.991, 0.991]}, "charge_0": {"change_in_formation_energy_meV": [65, 0, -63], "mean_distance_from_H_to_its_1_nearest_O_Å": [0.973, 0.973, 0.974], "mean_distance_from_O_to_its_1_nearest_H_Å": [0.973, 0.973, 0.974], "mean_distance_from_O_to_its_2_nearest_Si_Å": [1.661, 1.662, 1.662]}, "charge_-1": {"change_in_formation_energy_meV": [66, 0, -62], "mean_distance_from_H_to_its_1_nearest_O_Å": [0.953, 0.953, 0.954], "mean_distance_from_O_to_its_2_nearest_Si_Å": [1.637, 1.637, 1.637]}, "(+1/0)_above_the_valence_band_eV": [2.268, 2.235, 2.195], "(0/-1)_above_the_valence_band_eV": [2.772, 2.771, 2.772]}, "biaxial_strain_on_(0 0 1)": {"strain_%": [-2.0, -1.0, 0.0, 1.0, 2.0], "stress_GPa": [-1.82, -0.88, 0.0, 0.78, 1.53], "volume_change_per_unit_strain": 1.85, "band_gap_eV": [7.834, 7.768, 7.702, 7.633, 7.55], "rise_of_the_valence_top_beyond_its_mean_slope_meV": [-1, -1, 0, 4, 21], "charge_+1": {"change_in_formation_energy_meV": [85, 39, 0, -30, -37], "the_same_at_the_conduction_band_meV": [217, 105, 0, -99, -189], "mean_distance_from_H_to_its_1_nearest_O_Å": [0.992, 0.992, 0.991, 0.991, 0.991], "mean_distance_from_O_to_its_1_nearest_H_Å": [0.992, 0.992, 0.991, 0.991, 0.991]}, "charge_0": {"change_in_formation_energy_meV": [205, 100, 0, -95, -190], "mean_distance_from_H_to_its_1_nearest_O_Å": [0.973, 0.973, 0.973, 0.974, 0.975], "mean_distance_from_O_to_its_1_nearest_H_Å": [0.973, 0.973, 0.973, 0.974, 0.975], "mean_distance_from_O_to_its_2_nearest_Si_Å": [1.659, 1.661, 1.662, 1.664, 1.667]}, "charge_-1": {"change_in_formation_energy_meV": [160, 74, 0, -64, -126], "mean_distance_from_H_to_its_1_nearest_O_Å": [0.953, 0.953, 0.953, 0.954, 0.955], "mean_distance_from_O_to_its_2_nearest_Si_Å": [1.635, 1.636, 1.637, 1.638, 1.639]}, "(+1/0)_above_the_valence_band_eV": [2.354, 2.295, 2.235, 2.169, 2.082], "(0/-1)_above_the_valence_band_eV": [2.726, 2.745, 2.771, 2.802, 2.834]}, "uniaxial_stress_along_[1 0 0]_unless_another_is_named": {"strain_%": [-1.0, 0.0, 1.0], "stress_GPa": [-0.8, 0.0, 0.8], "volume_change_per_unit_strain": 0.89, "band_gap_eV": [7.733, 7.702, 7.657], "rise_of_the_valence_top_beyond_its_mean_slope_meV": [0, 0, 13], "charge_+1": {"direction": ["[1 1 0]", null, "[1 0 0]"], "change_in_formation_energy_meV": [6, 0, -11], "the_same_at_the_conduction_band_meV": [36, 0, -56], "mean_distance_from_H_to_its_1_nearest_O_Å": [0.992, 0.991, 0.991], "mean_distance_from_O_to_its_1_nearest_H_Å": [0.992, 0.991, 0.991]}, "charge_0": {"direction": ["[1 0 0]", null, "[0 1 0]"], "change_in_formation_energy_meV": [40, 0, -52], "mean_distance_from_H_to_its_1_nearest_O_Å": [0.973, 0.973, 0.973], "mean_distance_from_O_to_its_1_nearest_H_Å": [0.973, 0.973, 0.973], "mean_distance_from_O_to_its_2_nearest_Si_Å": [1.663, 1.662, 1.66]}, "charge_-1": {"direction": ["[1 1 0]", null, "[0 1 0]"], "change_in_formation_energy_meV": [8, 0, -60], "mean_distance_from_H_to_its_1_nearest_O_Å": [0.953, 0.953, 0.953], "mean_distance_from_O_to_its_2_nearest_Si_Å": [1.637, 1.637, 1.638]}, "(+1/0)_above_the_valence_band_eV": [2.269, 2.235, 2.193], "(0/-1)_above_the_valence_band_eV": [2.738, 2.771, 2.763]}}, "run_times": ["HSE06 relaxation and search for lower states of the perfect supercell, in the DFT code (144 atoms): 24 s on one H200.", "HSE06 relaxation and search for lower states, in the DFT code, 3 runs (146 atoms): 26 to 48 s each on one H200.", "HSE06 relaxations and searches for lower states under strain of the perfect supercell, in the DFT code, 2 runs (144 atoms): 36 to 37 s each on one H100.", "HSE06 relaxations and searches for lower states under strain of the perfect supercell, in the DFT code, 3 runs (144 atoms): 38 to 68 s each on one H200.", "HSE06 relaxations and searches for lower states under strain, in the DFT code, 3 runs (146 atoms): 157 to 165 s each on one H200.", "DD-r²SCAN relaxation and search for lower states of the perfect supercell, in the DFT code (144 atoms): 47 s on one H200.", "DD-r²SCAN relaxation and search for lower states, in the DFT code, 3 runs (146 atoms): 37 to 47 s each on one H200.", "r²SCAN relaxation and search for lower states of the perfect supercell, in the DFT code (144 atoms): 97 s on 8 vCPUs (AMD EPYC).", "r²SCAN relaxation and search for lower states, in the DFT code, 3 runs (146 atoms): 78 to 164 s each on 8 vCPUs (AMD EPYC).", "HSEsol relaxation and search for lower states of the perfect supercell, in the DFT code (144 atoms): 46 s on one H200.", "HSEsol relaxation and search for lower states, in the DFT code, 3 runs (146 atoms): 35 to 48 s each on one H200."]}